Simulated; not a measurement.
{"formula": "Mg2(Se2O5)(SeO3)", "space_group": "P-1", "property": "orbital make-up of the electronic states", "method": {"name": "r²SCAN, with Löwdin's projections of the states", "program": "our DFT code", "known_error": "In our tests on 61 crystals, our DFT code and VASP agreed within 0.05 eV on a centre and 1 point on a share nine times in ten, but another choice of orbitals often changes a share by 10 to 60% of itself, and typically moves a centre by 0.1 eV, or by 0.3 for an early metal's d and 0.7 for a metal's p."}, "notes": ["Our DFT code projects the states on free atoms' orbitals, made orthogonal by Löwdin's method, and our own script averages over energy, so counts and shares are approximate.", "A shell's centre is the mean energy of the middle 80% of its filled states, over all its element's atoms, and its marks are the means around their 10% and 90% points. Its count includes its share of the bonds, so a formally empty shell has one too.", "What a shell has below the lowest energy that is counted, as in the 2s bands of N, O and F, is left out, so its count can be short.", "Energies are from the valence-band top, and states are counted down to −12 eV. A shell may have gaps between its marks, so its centre is a mean and needn't be a level. Weight in a distant band can pull a mark far out, and the centre too.", "The shares of the highest filled and the lowest empty state are means over any states that are degenerate with them. Those within 0.3 eV can differ, since a flatter band nearby can outweigh that state.", "The rest of the states lies in shells that aren't named, such as most elements' outer s, or in no orbital, as between the atoms. Most metals' empty p shells aren't projected on, so their neighbours' counts and shares take in part of that weight.", "These states are calculated without spin–orbit coupling, which would split Se 4p.", "The remaining notes are on the crystal's structure and ground state.", "The gap in r²SCAN is typically 20 to 30% too narrow, by our tests."], "caution": "The crystal's structure or ground state is in some doubt; see the notes after the results.", "values": {"filled_shells": {"Se 4p": {"electrons_per_atom": 2.1, "centre_eV": -4.89, "lower_mark_eV": -7.0, "upper_mark_eV": -1.3}, "O 2p": {"electrons_per_atom": 5.0, "centre_eV": -2.79, "lower_mark_eV": -6.4, "upper_mark_eV": -0.7}}, "shares_within_0.3_eV_of_the_valence_band_top_percent": {"O 2p": 78, "Se 4p": 10, "the rest": 12}, "shares_within_0.3_eV_of_the_conduction_band_bottom_percent": {"Se 4p": 55, "O 2p": 27, "the rest": 18}, "shares_of_the_highest_filled_state_percent": {"O 2p": 79, "Se 4p": 9, "the rest": 11}, "shares_of_the_lowest_empty_state_percent": {"Se 4p": 53, "O 2p": 22, "the rest": 24}}, "structure": {"cell": {"a": 5.707, "b": 8.002, "c": 7.457, "alpha": 92.53, "beta": 91.36, "gamma": 87.72}, "sites": [["Mg", "2i", 0.1673, 0.3202, 0.012], ["Mg", "2i", 0.1768, 0.5427, 0.6588], ["Se", "2i", 0.3025, 0.1906, 0.4138], ["Se", "2i", 0.1825, 0.9297, 0.7534], ["Se", "2i", 0.3359, 0.6815, 0.2343], ["O", "2i", 0.1115, 0.0241, 0.3336], ["O", "2i", 0.1059, 0.3394, 0.4886], ["O", "2i", 0.106, 0.5543, 0.1596], ["O", "2i", 0.1266, 0.7457, 0.8461], ["O", "2i", 0.1972, 0.0777, 0.9118], ["O", "2i", 0.4024, 0.4144, 0.8322], ["O", "2i", 0.3885, 0.2546, 0.2188], ["O", "2i", 0.3597, 0.6432, 0.4548]], "relaxed_in": "r²SCAN", "starting_structure": "a guess, made by putting other elements into another crystal's structure, and relaxing or resizing it with learned potentials"}, "ground_state": {"method": "r²SCAN", "program": "our DFT code", "energy_above_hull_meV_per_atom": 48, "magnetic_order": "none"}, "notes_on_the_results": {"notes": ["The remaining notes are on the crystal's structure and ground state.", "The crystal's relaxation moved far from the starting structure.", "Another structure of this formula, one built by analogy with a form of Mg₂Te₃O₈, in space group C2/c, lies 27 meV per atom below the crystal."]}, "run_times": {"this_property": ["Our DFT code, r²SCAN single point with density of states (26 atoms, 80 k-points, 560-point k-mesh for the density of states): 98 s on 16 vCPUs (AMD EPYC)."]}}